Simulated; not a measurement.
{"subject": "a clean grain boundary", "material": "IrAl (CsCl type)", "boundary": "Σ19 (532)[-111] symmetric tilt boundary", "method": "Plane-wave PAW DFT in our DFT code, at 0 K, without vibrations or spin–orbit coupling. The cell is a periodic bicrystal of 100 atoms, with two equivalent boundaries about 12 Å apart. r²SCAN relaxed its atoms (to 0.01 eV/Å, from a shaken start in place of the program's test for saddles) and its third vector, with the other two held at r²SCAN's bulk lattice. The boundary's energy is the bicrystal's excess over the perfect crystal, on the same k-points in the plane. The work of separation is the energy to part one boundary into two faces in the same repeat, so it has no plastic work and no larger reconstruction. The faces are as the cut leaves them, and may keep part of the boundary. r²SCAN relaxed the faces on a coarser mesh, and their energy is on the bicrystal's. The values in PBEsol and RPBE are single points on r²SCAN's structures, scaled evenly to each method's own bulk volume. The bicrystal's mesh has 60 k-points, a Gaussian smearing of 0.15 eV is extrapolated to none, and the smooth cutoff's middle is 570 eV in r²SCAN, 450 eV in PBEsol and 450 eV in RPBE. The search for lower electronic states was on for these energies.", "search": "Potentials only proposed the structures. 499 trials, many with annealing, varied the grains' slide and the boundary's number of atoms, in repeats of up to 2 coincidence cells, at the crystal's own composition. Most ran on the learned potential NEP89, and the learned potential PET-MAD ranked the best. The first two searches, which were independent, ended on the same energy. r²SCAN relaxed 4 candidates, and this is the lowest that ended soundly, or the simplest within 0.003 J/m² plus 0.7% of it. The cut is the weakest that the potential found among 90 flat and wavy ones, with the two weakest compared in r²SCAN.", "lab_check": "Our energies of conducting compounds' boundaries have no lab check, as we found no usable measurement.", "our_tests": "These are of samples from all our crystals. Of 62 boundaries searched again, about three times as long and from other seeds, 4 fell by 3 to 5% in energy and no other by over 1%. In 30, grains 1.7 times as thick changed the energy by 1.3% on average (at most 6.5%), and the excess volume by 0.03 Å (10% of its mean). Relaxing 13 again, with no symmetry and the program's own tolerances and test for saddles, left 12 within 0.5%, while one grain of the other transformed. On six, VASP's r²SCAN was within 3% of our DFT code's in the work of separation, and in the energy within 4%, or 0.003 J/m² for a twin of 0.02.", "doubts": ["Its work of separation is an upper bound, as a larger repeat or a further search may find a weaker cut.", "Some of these results are doubtful; see the notes after them."], "geometry": {"relation": "The upper grain is the lower one turned by 180° about the boundary's normal.", "disorientation_deg": 46.8, "lower_grain's_directions": {"x": "[-111]", "y": "[1-78]"}, "r²SCAN_lattice_constants_A": [2.994, 2.994, 2.994], "in_series": ["symmetric tilt about [-111], at 46.8° (the tilt angle, which is 0° on (110))"]}, "boundary_energy_J_m2": {"r²SCAN": 1.253, "PBEsol": 1.2, "RPBE": 1.046}, "work_of_separation_J_m2": {"r²SCAN": 3.47, "PBEsol": 3.65, "RPBE": 2.84}, "agreement": "The methods agree on the sign of the boundary's energy, and span 17% of r²SCAN's value. The methods agree on the sign of the work of separation, and span 23% of r²SCAN's value.", "r²SCAN_form": {"about": "A bond joins unlike atoms within 3.24 Å, so any between like atoms go uncounted. An atom is disturbed if its nearest shells, of twelve or more atoms, lie, as a root mean square, over a tenth of the shortest bond from their places in either grain. A hole's radius is the distance from its middle to the nearest nucleus. Counts are for one boundary.", "excess_volume_A3_per_A2": 0.34, "repeat_in_coincidence_cells": 1, "repeat's_area_A2": 55.2, "the_boundary's_plane_is": "no mirror or glide plane", "disturbed_atoms_per_nm2": 32.6, "net_bonds_missing_per_nm2": 14.5, "bonds_cut_in_separation_per_nm2": 21.7, "shortest_distances_A": {"bicrystal": {"Al–Al": 2.63, "Al–Ir": 2.43, "Ir–Ir": 2.68}, "bulk": {"Al–Al": 2.99, "Al–Ir": 2.59, "Ir–Ir": 2.99}}, "roomiest_hole's_radius_A": {"bicrystal": 2.15, "bulk": 1.67}}, "r²SCAN_sites": {"about": "The 12 most disturbed of the boundary's unlike sites, and then the bulk's.", "columns": ["element", "height_over_the_boundary_A", "in_each_repeat", "bonds", "shortest_bond_A", "mean_bond_A", "voronoi_volume_A3", "bader_charge_e"], "rows": [["Ir", 0.22, 1, 7, 2.43, 2.53, 13.6, -2.76], ["Al", 0.17, 1, 7, 2.43, 2.59, 14.2, 2.24], ["Al", 0.34, 1, 8, 2.59, 2.67, 14.6, 2.25], ["Ir", 0.36, 1, 8, 2.59, 2.66, 14.5, -2.51], ["Al", 0.64, 1, 7, 2.59, 2.71, 16.4, 2.12], ["Ir", 0.94, 1, 7, 2.49, 2.6, 15.1, -2.57], ["Al", -1.01, 1, 7, 2.59, 2.71, 15.6, 2.08], ["Ir", -1.02, 1, 7, 2.57, 2.65, 15.1, -2.25], ["Ir", -1.03, 1, 7, 2.49, 2.58, 13.5, -2.04], ["Al", -1.02, 1, 7, 2.53, 2.56, 13.3, 2.27], ["Ir", -2.09, 1, 7, 2.43, 2.51, 13.2, -2.68], ["Ir", 1.64, 1, 7, 2.49, 2.6, 13.6, -2.01], ["Ir", "bulk", null, 8, 2.59, 2.59, 13.4, -2.33], ["Al", "bulk", null, 8, 2.59, 2.59, 13.4, 2.33]]}, "r²SCAN_other_forms": [{"repeat_in_coincidence_cells": 1, "boundary_energy_J_m2": 1.483, "excess_volume_A3_per_A2": 0.39}, {"repeat_in_coincidence_cells": 1, "boundary_energy_J_m2": 1.51, "excess_volume_A3_per_A2": 0.34}], "r²SCAN_structure": {"about": "The relaxed bicrystal, in Cartesian Å. One boundary lies at z = 12.48, and the other at about 0.", "cell": [[5.185, 0.0, 0.0], [1.728, 10.654, 0.0], [0.0, 0.0, 24.968]], "atoms": ["Al 5.18 9.09 0.17", "Ir 2.62 8.83 0.22", "Al 5.24 4.78 0.34", "Ir 2.65 4.81 0.36", "Al 5.27 0.65 0.64", "Ir 2.66 0.77 0.94", "Al 1.73 7.00 1.60", "Ir 4.34 7.05 1.64", "Al 1.71 2.90 1.83", "Ir 4.32 2.88 1.88", "Al 3.52 9.38 2.45", "Ir 6.09 9.33 2.51", "Al 3.46 5.07 2.88", "Ir 0.87 5.07 2.92", "Al 3.46 0.91 3.32", "Ir 0.86 0.91 3.35", "Al 5.22 7.36 3.95", "Ir 2.61 7.35 3.98", "Al 5.17 3.13 4.30", "Ir 2.59 3.14 4.33", "Ir 4.34 9.60 4.88", "Al 1.75 9.59 4.89", "Al 1.72 5.39 5.34", "Ir 4.32 5.38 5.36", "Al 1.71 1.17 5.76", "Ir 4.32 1.17 5.76", "Ir 6.04 7.64 6.37", "Al 3.47 7.64 6.39", "Ir 0.85 3.43 6.73", "Al 3.42 3.42 6.74", "Ir 2.62 9.85 7.29", "Al 5.20 9.84 7.35", "Ir 2.56 5.70 7.78", "Al 5.17 5.71 7.81", "Ir 2.57 1.43 8.12", "Al 5.14 1.42 8.14", "Ir 4.30 7.91 8.86", "Al 1.74 7.91 8.90", "Ir 4.27 3.74 9.08", "Al 1.68 3.71 9.13", "Ir 6.04 10.10 9.71", "Al 3.46 10.09 10.06", "Ir 6.03 5.95 10.29", "Al 3.44 5.95 10.32", "Ir 0.84 1.72 10.40", "Al 3.41 1.65 10.45", "Ir 2.58 3.84 11.45", "Ir 2.56 8.13 11.46", "Al 5.18 3.85 11.46", "Al 5.15 8.24 11.48", "Al 1.73 1.56 12.65", "Ir 4.29 1.83 12.71", "Al 1.68 5.87 12.83", "Ir 4.27 5.84 12.84", "Al 1.64 10.01 13.12", "Ir 4.26 9.88 13.42", "Al 5.18 3.66 14.08", "Ir 2.58 3.61 14.12", "Al 5.21 7.76 14.32", "Ir 2.59 7.77 14.36", "Al 3.39 1.28 14.94", "Ir 0.82 1.33 14.99", "Al 3.46 5.59 15.37", "Ir 6.05 5.58 15.41", "Al 3.45 9.74 15.80", "Ir 6.05 9.74 15.83", "Al 1.70 3.30 16.43", "Ir 4.30 3.31 16.47", "Al 1.75 7.53 16.78", "Ir 4.33 7.51 16.82", "Ir 2.57 1.06 17.36", "Al 5.16 1.06 17.37", "Al 5.19 5.26 17.83", "Ir 2.60 5.27 17.85", "Al 5.21 9.49 18.24", "Ir 2.60 9.48 18.25", "Ir 0.87 3.02 18.86", "Al 3.44 3.01 18.87", "Ir 6.07 7.23 19.22", "Al 3.49 7.24 19.22", "Ir 4.29 0.81 19.78", "Al 1.72 0.81 19.83", "Ir 4.36 4.95 20.27", "Al 1.75 4.95 20.30", "Ir 4.34 9.22 20.60", "Al 1.78 9.23 20.63", "Ir 2.61 2.75 21.35", "Al 5.17 2.74 21.38", "Ir 2.65 6.92 21.57", "Al 5.24 6.94 21.62", "Ir 0.87 0.55 22.20", "Al 3.45 0.57 22.55", "Ir 0.89 4.70 22.78", "Al 3.48 4.71 22.80", "Ir 6.08 8.94 22.88", "Al 3.50 9.00 22.93", "Ir 4.33 6.81 23.94", "Ir 4.35 2.52 23.94", "Al 1.74 6.80 23.95", "Al 1.76 2.42 23.96"]}, "notes_on_the_results": {"doubts": ["The grains are distorted even in their middles (an atom's neighbours lie up to 0.14 Å from their places), so the two boundaries interact. ", "Its other forms may differ from it only in their grains' thickness."]}, "run_times": ["search for the boundary's low forms, on the learned potential NEP89 (in LAMMPS) and the learned potential PET-MAD, 2 runs: 366 to 419 s each on 16 vCPUs (AMD EPYC, Intel Xeon).", "r²SCAN relaxation of the bulk, in our DFT code (2 atoms): 16 s on 16 vCPUs (AMD EPYC).", "r²SCAN relaxation of one form of the boundary, with single points of it and of the perfect crystal, in our DFT code, 3 runs (100 to 104 atoms): 424 to 519 s each on 16 vCPUs (AMD EPYC, Intel Xeon).", "r²SCAN relaxation of one form of the boundary, with single points of it and of the perfect crystal, in our DFT code (208 atoms): 602 s on 32 vCPUs (AMD EPYC).", "r²SCAN single points of the bicrystal and the perfect crystal, in our DFT code, 3 runs (100 to 104 atoms): 530 to 608 s each on 32 vCPUs (AMD EPYC).", "search for the weakest cut, on the learned potential PET-MAD (100 atoms): 59 s on 16 vCPUs (AMD EPYC).", "r²SCAN relaxation and single point of the cleaved cell, in our DFT code, 2 runs (100 atoms): 669 to 795 s each on 32 vCPUs (AMD EPYC).", "PBEsol relaxation of the bulk, in our DFT code (2 atoms): 14 s on 16 vCPUs (AMD EPYC).", "PBEsol single points of the bicrystal and the perfect crystal, in our DFT code (100 atoms): 410 s on 16 vCPUs (Intel Xeon).", "PBEsol single point of the cleaved cell, in our DFT code (100 atoms): 226 s on 32 vCPUs (AMD EPYC).", "RPBE relaxation of the bulk, in our DFT code (2 atoms): 12 s on 16 vCPUs (AMD EPYC).", "RPBE single points of the bicrystal and the perfect crystal, in our DFT code (100 atoms): 413 s on 16 vCPUs (AMD EPYC).", "RPBE single point of the cleaved cell, in our DFT code (100 atoms): 314 s on 32 vCPUs (AMD EPYC)."]}